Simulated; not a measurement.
{"material": "Pnma LaBO₃(101) on Ia-3 In₂O₃(100)", "family": "junctions of semiconductors and insulators", "design": {"substrate": "In2O3", "film": "LaBO3", "fit": 1}, "method": "One abrupt interface between two stoichiometric slabs in vacuum, at 0 K, with the film strained to the substrate. Indices are on the axes of each space group's standard setting. Each crystal was relaxed beforehand in r²SCAN+rVV10 in VASP. The learned potential PET-MAD ranked its faces and endings, and with D3 chose the arrangement, and but for magnetic metals and some other magnets set the film's thinning and inner displacements and each slab's far face, which DFT holds as they are. r²SCAN+rVV10 in our DFT code (PAW, 480 eV, dipole correction) relaxed up to 6 Å on each side of the interface, and the same atoms of each slab alone, for up to three pairs of endings. The values are those of the pair with the highest work of separation less the cost of its two cuts, which is the potential's less what the bare slabs gain in DFT. That pair's bare substrate is then looked up in a table, made once beforehand, of the slabs that this library's calculations relaxed for the same cut of that face. The lowest in the same cell and on the same k-mesh is taken, unless one on another mesh, or in a smaller cell that tiles this one, is clearly lower. Any with more paired anions is passed over. The table's slab is run as it stands, in this cell and on this k-mesh, and here it's 0.41 J/m² lower than the search's own. So the work of separation, the substrate's bare levels and the dipole are that slab's. The bare film is the search's own, and may not be its lowest. The field that carries the joined cell's band edges to the interface is still fitted with the search's own slab. Band edges are those of the unstrained bulk crystals in HSE06, plus any spin–orbit shift, lined up by the atoms' potentials in each slab's middle, and followed to the interface along any field there. The spin–orbit shifts of In₂O₃ and LaBO₃ are from r²SCAN in VASP.", "check_against_measurements": {"summary": "The valence offsets were compared with published measurements on 103 pairs, whatever face was measured, and the conduction offsets on 40, many of them derived from measured gaps. They were 0.91 and 0.93 eV off (root mean square). Half of the valence offsets were within 0.38 eV, but 19 missed by over 1 eV, and the worst by 3.9 eV. Sorted afterwards, those with a face that is said to be made neutral by a partly filled plane, or with a warning of a field, did no better than predicting no change, and those with a gap of over 6 eV were about 1.2 eV off. The work and the dipole are unchecked. About a fifth of the library was added after this comparison: most of its magnets, ordered alloys and semimetals, every crystal of over 24 atoms, and those with Pr, Nd or a noble gas.", "properties": {"valence offset": {"bar": "missed, with a mean error in a change of 0.92 eV, against a bar of 0.35 and 1.76 for predicting no change", "least_change_taken_as_resolved": "0.95 eV"}, "conduction offset": {"bar": "missed, with a mean error in a change of 0.70 eV, against a bar of 0.35 and 1.42 for predicting no change", "least_change_taken_as_resolved": "0.95 eV"}}}, "warnings": ["Only those faces of In₂O₃ that have small cells were tried, so it may have one of lower energy.", "Nothing tests how far the two crystals would react in time, or whether this interface could be grown. Other faces, endings or oxygen contents can give very different values."], "caution": "Some of these results are doubtful; see the notes after them.", "substrate": {"formula": "In2O3", "space_group": "Ia-3", "lattice_lengths_A": [10.15, 10.15, 10.15], "face": "(100)", "cells_in_the_ending": 1, "outer_planes_before_relaxing": "O, In₂ at 1.2 Å, In₂ at 1.5 Å, O₇ at 2.4 Å (the cut goes through a plane of O₈, and leaves it partly filled, with O)", "on_the_relaxed_bare_face": "each element's outermost atom lies at a depth of 0.0 Å for O and 1.2 Å for In", "hse06_gap_eV": 2.6, "r2scan_rvv10_gap_without_spin_orbit_coupling_eV": 1.61, "spin_orbit_coupling_included": true, "bare_ionisation_energy_eV": 8.24, "bare_electron_affinity_eV": 5.64}, "film": {"formula": "LaBO3", "space_group": "Pnma", "lattice_lengths_A": [5.806, 5.108, 8.235], "face": "(101)", "cells_in_the_ending": 1, "outer_planes_before_relaxing": "O₂, LaB at 0.4 Å, LaO₂ at 0.9 Å, BO at 1.2 Å", "on_the_relaxed_bare_face": "each element's outermost atom lies at a depth of 0.0 Å for O, 0.3 Å for B and 0.5 Å for La", "note": "The lattice lengths are the unstrained crystal's, and the bare levels the strained film's.", "hse06_gap_eV": 6.73, "r2scan_rvv10_gap_without_spin_orbit_coupling_eV": 5.33, "spin_orbit_coupling_included": true, "bare_ionisation_energy_eV": 6.75, "bare_electron_affinity_eV": 0.02}, "fit": "2 cells of LaBO₃(101) on 1 of In₂O₃(100), with [010] along [001], in 103.0 Å² and 320 atoms; the film is strained by +0.7% and −0.7% in the plane and +0.2% along its normal", "values": {"valence_offset_eV": -0.25, "conduction_offset_eV": 3.88, "work_of_separation_J_per_m2": 1.08, "shortest_distance_across_A": 2.1, "interface_dipole_eV": -1.74, "alignment": "straddling (type I), with the lower conduction edge in In₂O₃ and the higher valence edge in In₂O₃"}, "standard_errors": {}, "definitions": {"valence_offset_eV": "The film's valence edge less the substrate's.", "conduction_offset_eV": "The film's conduction edge less the substrate's.", "work_of_separation_J_per_m2": "The energy to part the interface into two relaxed slabs, with the film still strained.", "shortest_distance_across_A": "The shortest distance between an atom of the substrate and one of the film.", "interface_dipole_eV": "How far joining raises the film's levels against the substrate's, from where a common vacuum level puts them."}, "search": ["the learned potential PET-MAD, with D3's dispersion, relaxed 48 placings of 2 pairs of endings, and has a work of separation of 1.54 J/m² for this one, against its own bare slabs", "In₂O₃ ends, before relaxing and in one cell of its face, in O, In₂ at 1.2 Å, In₂ at 1.5 Å, O₇ at 2.4 Å (the cut goes through a plane of O₈, and leaves it partly filled, with O)", "LaBO₃ ends, before relaxing and in one cell of its face, in O₂, LaB at 0.4 Å, LaO₂ at 0.9 Å, BO at 1.2 Å"], "other_endings": ["with In₂O₃ ending in O₂, In₂ at 1.2 Å, In₂ at 1.5 Å, O₆ at 2.3 Å (the cut goes through a plane of O₈, and leaves it partly filled, with O₂), the search's own cells rank 0.31 J/m² behind in the same DFT, and that pair was taken no further"], "bonding": "shortest distance across 2.10 Å (O–In, the film's atom first); contacts within 1.17 times their covalent radii and 0.7 Å of both atoms' shortest: O–In 3.9 per nm² at 2.10–2.22 Å, La–O 4.9 per nm² at 2.23–3.03 Å", "structure": {"cell_A": [[10.15, 0.0, 0.0], [0.0, 10.15, 0.0], [0.0, 0.0, 53.76]], "symbols": "O In In In In O O O O O O O O O O O In In In In In In In In O O O O O O O O O O O O In In In In In In In In O O O O O O O O O O O O In In In In In In In In O O O O O O O O O O O O In In In In In In In In O O O O O O O O O O O O In In In In In In In In O O O O O O O O O O O O In In In In In In In In O O O O O O O O O O O O In In In In In In In In O O O O O O O O O O O In In In In O O O La B O O La O B O O B O La O O B La O O O O La B O O La O B O O B O La O O B La O O O O La B O O La O B O O B O La O O B La O O O O La B O O La O B O O B O La O O B La O O O O La B O O La O B O O B O La O O B La O O O O La B O O La O B O O B O La O O B La O O O O La B O O La O B O O B O La O O B La O O O O La B O O La O B O O B O La O O B La O O", "substrate_atoms": 160, "positions_from_the_learned_potential_A": [[9.06, 6.18, 6.72], [4.91, 7.55, 8.25], [9.81, 7.58, 7.93], [2.46, 0.05, 8.46], [8.01, 5.12, 8.14], [1.59, 8.31, 8.37], [9.25, 3.57, 8.94], [6.76, 7.0, 8.48], [3.76, 1.6, 8.82], [3.71, 6.11, 9.03], [8.89, 9.05, 9.02], [6.85, 0.97, 9.02], [6.5, 4.15, 9.21], [1.1, 1.17, 9.47], [9.12, 6.37, 9.6], [4.01, 9.01, 9.33], [7.69, 7.78, 10.32], [7.72, 2.53, 10.05], [2.57, 2.4, 10.39], [2.56, 7.49, 10.27], [5.23, 0.53, 10.16], [10.04, 4.73, 10.47], [10.08, 9.92, 10.44], [5.19, 5.23, 10.36], [9.01, 1.28, 11.33], [3.97, 3.8, 11.26], [6.16, 8.99, 11.24], [1.17, 6.22, 11.28], [3.58, 1.02, 11.64], [1.59, 8.98, 11.53], [6.66, 6.25, 11.58], [8.54, 3.94, 11.7], [3.91, 6.59, 11.73], [6.3, 1.67, 11.7], [8.94, 8.68, 11.86], [1.24, 3.5, 11.63], [2.58, 5.07, 12.51], [7.54, 0.09, 12.5], [9.78, 2.54, 12.86], [0.34, 7.61, 12.84], [5.43, 7.64, 12.81], [4.77, 2.49, 12.86], [7.59, 5.09, 13.18], [2.55, 10.12, 13.17], [6.28, 3.51, 13.94], [3.87, 8.58, 13.94], [1.2, 1.57, 13.94], [8.95, 6.64, 13.94], [6.64, 9.04, 14.03], [8.58, 1.11, 14.03], [3.51, 3.96, 14.03], [1.57, 6.19, 14.03], [1.11, 8.95, 14.4], [6.19, 6.28, 14.4], [3.96, 1.2, 14.4], [9.04, 3.87, 14.4], [2.54, 2.54, 15.37], [2.54, 7.61, 15.37], [7.61, 7.61, 15.37], [7.61, 2.54, 15.37], [0.0, 5.42, 15.37], [5.08, 9.81, 15.37], [5.08, 4.73, 15.37], [0.0, 0.34, 15.37], [3.96, 6.28, 16.34], [9.04, 8.95, 16.34], [1.11, 3.87, 16.34], [6.19, 1.2, 16.34], [8.58, 6.19, 16.7], [6.64, 3.96, 16.7], [1.57, 1.11, 16.7], [3.51, 9.04, 16.7], [8.95, 1.57, 16.79], [1.2, 6.64, 16.79], [3.87, 3.51, 16.79], [6.28, 8.58, 16.79], [7.61, 0.0, 17.56], [2.54, 5.08, 17.56], [4.73, 7.61, 17.9], [5.42, 2.54, 17.9], [0.34, 2.54, 17.9], [9.81, 7.61, 17.9], [2.54, 0.0, 18.25], [7.61, 5.08, 18.25], [1.2, 8.58, 19.02], [8.95, 3.51, 19.02], [6.28, 6.64, 19.02], [3.87, 1.57, 19.02], [1.57, 3.96, 19.11], [3.51, 6.19, 19.11], [8.58, 9.04, 19.11], [6.64, 1.11, 19.11], [6.19, 3.87, 19.47], [1.11, 1.2, 19.47], [9.04, 6.28, 19.47], [3.96, 8.95, 19.47], [7.61, 7.61, 20.44], [7.61, 2.54, 20.44], [2.54, 2.54, 20.44], [2.54, 7.61, 20.44], [5.08, 0.34, 20.44], [0.0, 4.73, 20.44], [0.0, 9.81, 20.44], [5.08, 5.42, 20.44], [9.04, 1.2, 21.41], [3.96, 3.87, 21.41], [6.19, 8.95, 21.41], [1.11, 6.28, 21.41], [3.51, 1.11, 21.78], [1.57, 9.04, 21.78], [6.64, 6.19, 21.78], [8.58, 3.96, 21.78], [3.87, 6.64, 21.87], [6.28, 1.57, 21.87], [8.95, 8.58, 21.87], [1.2, 3.51, 21.87], [2.55, 5.06, 22.63], [7.6, 0.02, 22.63], [9.81, 2.54, 22.95], [0.35, 7.61, 22.96], [5.4, 7.64, 22.96], [4.75, 2.53, 22.97], [7.61, 5.13, 23.31], [2.55, 10.09, 23.3], [6.27, 3.59, 24.03], [3.82, 8.52, 24.1], [1.18, 1.47, 23.92], [8.92, 6.72, 24.29], [6.6, 9.09, 24.19], [8.56, 1.14, 24.21], [3.53, 3.9, 24.2], [1.59, 6.2, 24.11], [1.07, 8.87, 24.53], [6.23, 6.39, 24.6], [4.01, 1.15, 24.54], [9.0, 3.95, 24.5], [2.5, 2.4, 25.37], [2.46, 7.61, 25.65], [7.58, 7.81, 25.57], [7.62, 2.64, 25.49], [0.09, 5.41, 25.37], [4.97, 9.67, 25.57], [5.05, 4.87, 25.43], [10.09, 0.24, 25.42], [3.67, 6.01, 26.42], [8.99, 9.0, 26.73], [1.09, 3.74, 26.12], [6.23, 1.11, 26.31], [6.4, 3.93, 26.78], [1.56, 0.87, 26.56], [3.56, 8.9, 26.92], [8.84, 1.72, 27.04], [0.9, 6.63, 26.9], [3.39, 3.12, 27.43], [6.32, 8.62, 27.11], [7.53, 0.14, 27.71], [2.19, 4.98, 27.53], [5.25, 2.42, 27.55], [0.63, 2.15, 27.78], [0.86, 3.85, 28.76], [8.39, 9.9, 47.03], [0.68, 9.9, 47.04], [2.0, 7.77, 46.56], [9.61, 9.39, 46.7], [3.17, 5.62, 46.21], [0.82, 5.62, 46.21], [2.0, 1.4, 45.92], [9.61, 8.2, 45.95], [2.0, 4.96, 45.98], [9.61, 2.11, 45.36], [2.0, 3.74, 45.34], [9.61, 1.08, 44.46], [2.0, 7.91, 44.27], [9.61, 4.46, 44.54], [8.43, 0.51, 44.05], [0.64, 0.5, 44.06], [2.0, 6.7, 43.6], [9.61, 8.33, 43.52], [3.18, 6.15, 43.2], [0.81, 6.15, 43.2], [8.42, 3.18, 42.4], [0.65, 3.17, 42.4], [2.0, 1.04, 42.03], [9.61, 2.63, 41.96], [3.18, 8.86, 41.55], [0.82, 8.86, 41.55], [2.0, 4.93, 41.24], [9.61, 1.48, 41.23], [2.0, 8.27, 41.17], [9.61, 5.52, 40.56], [1.99, 7.22, 40.29], [9.61, 4.46, 39.69], [2.0, 1.1, 39.62], [9.61, 7.8, 39.61], [8.43, 3.88, 39.3], [0.64, 3.87, 39.3], [2.0, 10.1, 38.89], [9.61, 1.58, 38.8], [3.17, 9.55, 38.45], [0.82, 9.55, 38.46], [8.43, 6.56, 37.64], [0.64, 6.55, 37.64], [2.0, 4.37, 37.29], [9.61, 6.0, 37.21], [3.18, 2.08, 36.8], [0.82, 2.08, 36.8], [2.0, 8.3, 36.49], [9.61, 4.85, 36.47], [2.0, 1.49, 36.41], [9.61, 8.89, 35.8], [1.99, 0.44, 35.54], [9.61, 7.83, 34.93], [2.0, 4.47, 34.87], [9.61, 1.02, 34.85], [8.43, 7.25, 34.54], [0.64, 7.24, 34.55], [1.98, 3.28, 34.15], [9.6, 4.95, 34.1], [3.17, 2.74, 33.74], [0.79, 2.73, 33.77], [8.45, 9.93, 32.85], [0.66, 9.97, 32.82], [2.01, 7.79, 32.51], [9.63, 9.41, 32.37], [3.17, 5.57, 32.11], [0.83, 5.33, 32.25], [2.09, 1.41, 31.56], [9.66, 8.28, 31.61], [2.03, 4.83, 31.84], [9.45, 2.05, 30.96], [2.17, 3.7, 31.1], [9.52, 1.04, 30.04], [2.18, 8.16, 30.03], [9.55, 4.51, 30.28], [8.37, 0.34, 29.7], [0.57, 0.69, 29.49], [2.02, 6.86, 29.68], [9.71, 8.17, 29.06], [3.08, 6.12, 29.19], [0.78, 6.33, 29.77], [3.31, 9.9, 47.03], [5.75, 9.9, 47.04], [7.07, 7.77, 46.56], [4.53, 9.39, 46.7], [8.25, 5.62, 46.21], [5.9, 5.62, 46.21], [7.07, 1.4, 45.92], [4.54, 8.2, 45.95], [7.07, 4.96, 45.98], [4.54, 2.11, 45.36], [7.07, 3.74, 45.34], [4.54, 1.08, 44.46], [7.07, 7.91, 44.27], [4.53, 4.46, 44.54], [3.36, 0.51, 44.05], [5.72, 0.5, 44.06], [7.07, 6.7, 43.6], [4.54, 8.33, 43.52], [8.26, 6.15, 43.2], [5.89, 6.15, 43.2], [3.35, 3.18, 42.4], [5.72, 3.17, 42.4], [7.07, 1.04, 42.03], [4.53, 2.63, 41.96], [8.25, 8.86, 41.55], [5.89, 8.86, 41.55], [7.07, 4.93, 41.24], [4.53, 1.48, 41.23], [7.07, 8.27, 41.17], [4.54, 5.52, 40.56], [7.07, 7.22, 40.29], [4.53, 4.46, 39.69], [7.07, 1.1, 39.62], [4.53, 7.8, 39.61], [3.36, 3.88, 39.3], [5.71, 3.87, 39.3], [7.07, 10.1, 38.89], [4.53, 1.58, 38.8], [8.25, 9.55, 38.45], [5.89, 9.55, 38.46], [3.35, 6.56, 37.64], [5.71, 6.55, 37.64], [7.07, 4.37, 37.29], [4.53, 6.0, 37.21], [8.25, 2.08, 36.8], [5.89, 2.08, 36.8], [7.07, 8.3, 36.49], [4.53, 4.85, 36.47], [7.07, 1.49, 36.41], [4.54, 8.89, 35.8], [7.07, 0.44, 35.54], [4.53, 7.83, 34.93], [7.07, 4.47, 34.87], [4.53, 1.02, 34.85], [3.36, 7.25, 34.54], [5.71, 7.24, 34.55], [7.06, 3.32, 34.13], [4.5, 4.96, 34.1], [8.23, 2.76, 33.69], [5.87, 2.77, 33.72], [3.38, 9.88, 32.87], [5.73, 10.0, 32.73], [7.07, 7.83, 32.42], [4.56, 9.36, 32.36], [8.2, 5.56, 32.14], [5.86, 5.47, 32.16], [7.11, 1.57, 31.71], [4.6, 8.17, 31.71], [7.06, 4.92, 31.76], [4.66, 2.2, 30.92], [7.07, 3.86, 30.9], [4.65, 1.18, 30.0], [7.18, 8.01, 29.93], [4.56, 4.58, 30.33], [3.66, 0.29, 29.95], [5.77, 1.11, 29.12], [7.11, 6.75, 29.35], [4.5, 8.28, 28.89], [8.31, 6.19, 28.96], [5.88, 6.17, 29.23]], "relaxed_positions_A": [[9.06, 6.18, 6.72], [4.91, 7.55, 8.25], [9.81, 7.58, 7.93], [2.46, 0.05, 8.46], [8.01, 5.12, 8.14], [1.59, 8.31, 8.37], [9.25, 3.57, 8.94], [6.76, 7.0, 8.48], [3.76, 1.6, 8.82], [3.71, 6.11, 9.03], [8.89, 9.05, 9.02], [6.85, 0.97, 9.02], [6.5, 4.15, 9.21], [1.1, 1.17, 9.47], [9.12, 6.37, 9.6], [4.01, 9.01, 9.33], [7.69, 7.78, 10.32], [7.72, 2.53, 10.05], [2.57, 2.4, 10.39], [2.56, 7.49, 10.27], [5.23, 0.53, 10.16], [10.04, 4.73, 10.47], [10.08, 9.92, 10.44], [5.19, 5.23, 10.36], [9.01, 1.28, 11.33], [3.97, 3.8, 11.26], [6.16, 8.99, 11.24], [1.17, 6.22, 11.28], [3.58, 1.02, 11.64], [1.59, 8.98, 11.53], [6.66, 6.25, 11.58], [8.54, 3.94, 11.7], [3.91, 6.59, 11.73], [6.3, 1.67, 11.7], [8.94, 8.68, 11.86], [1.24, 3.5, 11.63], [2.58, 5.07, 12.51], [7.54, 0.09, 12.5], [9.78, 2.54, 12.86], [0.34, 7.61, 12.84], [5.43, 7.64, 12.81], [4.77, 2.49, 12.86], [7.59, 5.09, 13.18], [2.55, 10.12, 13.17], [6.28, 3.51, 13.94], [3.87, 8.58, 13.94], [1.2, 1.57, 13.94], [8.95, 6.64, 13.94], [6.64, 9.04, 14.03], [8.58, 1.11, 14.03], [3.51, 3.96, 14.03], [1.57, 6.19, 14.03], [1.11, 8.95, 14.4], [6.19, 6.28, 14.4], [3.96, 1.2, 14.4], [9.04, 3.87, 14.4], [2.54, 2.54, 15.37], [2.54, 7.61, 15.37], [7.61, 7.61, 15.37], [7.61, 2.54, 15.37], [0.0, 5.42, 15.37], [5.08, 9.81, 15.37], [5.08, 4.73, 15.37], [0.0, 0.34, 15.37], [3.96, 6.28, 16.34], [9.04, 8.95, 16.34], [1.11, 3.87, 16.34], [6.19, 1.2, 16.34], [8.58, 6.19, 16.7], [6.64, 3.96, 16.7], [1.57, 1.11, 16.7], [3.51, 9.04, 16.7], [8.95, 1.57, 16.79], [1.2, 6.64, 16.79], [3.87, 3.51, 16.79], [6.28, 8.58, 16.79], [7.61, 0.0, 17.56], [2.54, 5.08, 17.56], [4.73, 7.61, 17.9], [5.42, 2.54, 17.9], [0.34, 2.54, 17.9], [9.81, 7.61, 17.9], [2.54, 0.0, 18.25], [7.61, 5.08, 18.25], [1.2, 8.58, 19.02], [8.95, 3.51, 19.02], [6.28, 6.64, 19.02], [3.87, 1.57, 19.02], [1.57, 3.96, 19.11], [3.51, 6.19, 19.11], [8.58, 9.04, 19.11], [6.64, 1.11, 19.11], [6.19, 3.87, 19.47], [1.11, 1.2, 19.47], [9.04, 6.28, 19.47], [3.96, 8.95, 19.47], [7.61, 7.61, 20.44], [7.61, 2.54, 20.44], [2.54, 2.54, 20.44], [2.54, 7.61, 20.44], [5.08, 0.34, 20.44], [0.0, 4.73, 20.44], [0.0, 9.81, 20.44], [5.08, 5.42, 20.44], [9.04, 1.2, 21.41], [3.96, 3.87, 21.41], [6.19, 8.95, 21.41], [1.11, 6.28, 21.41], [3.51, 1.11, 21.78], [1.57, 9.04, 21.78], [6.64, 6.19, 21.78], [8.58, 3.96, 21.78], [3.87, 6.64, 21.87], [6.28, 1.57, 21.87], [8.95, 8.58, 21.87], [1.2, 3.51, 21.87], [2.55, 5.06, 22.64], [7.6, 0.01, 22.64], [9.81, 2.54, 22.96], [0.34, 7.61, 22.97], [5.4, 7.63, 22.98], [4.75, 2.52, 22.98], [7.61, 5.12, 23.32], [2.55, 10.09, 23.31], [6.28, 3.58, 24.03], [3.82, 8.52, 24.1], [1.18, 1.47, 23.92], [8.91, 6.72, 24.29], [6.61, 9.07, 24.19], [8.57, 1.13, 24.19], [3.54, 3.9, 24.18], [1.58, 6.21, 24.1], [1.06, 8.88, 24.53], [6.23, 6.37, 24.6], [4.01, 1.14, 24.54], [9.0, 3.94, 24.5], [2.51, 2.41, 25.38], [2.46, 7.61, 25.67], [7.58, 7.79, 25.59], [7.63, 2.62, 25.49], [0.09, 5.41, 25.38], [4.97, 9.66, 25.59], [5.05, 4.85, 25.45], [10.08, 0.23, 25.45], [3.65, 5.99, 26.39], [8.98, 8.99, 26.73], [1.1, 3.75, 26.12], [6.24, 1.11, 26.31], [6.44, 3.92, 26.78], [1.58, 0.87, 26.56], [3.54, 8.9, 26.93], [8.87, 1.67, 27.0], [0.91, 6.63, 26.89], [3.44, 3.14, 27.38], [6.3, 8.61, 27.09], [7.52, 0.11, 27.74], [2.19, 4.97, 27.55], [5.28, 2.42, 27.57], [0.64, 2.12, 27.8], [0.85, 3.84, 28.75], [8.4, 9.91, 47.06], [0.69, 9.91, 47.06], [2.01, 7.79, 46.59], [9.62, 9.41, 46.72], [3.18, 5.64, 46.23], [0.83, 5.64, 46.24], [2.01, 1.42, 45.94], [9.62, 8.22, 45.97], [2.01, 4.98, 46.01], [9.62, 2.13, 45.38], [2.01, 3.76, 45.36], [9.62, 1.1, 44.48], [2.01, 7.93, 44.3], [9.62, 4.48, 44.57], [8.44, 0.53, 44.08], [0.65, 0.52, 44.08], [2.01, 6.72, 43.63], [9.62, 8.35, 43.55], [3.19, 6.17, 43.23], [0.82, 6.17, 43.23], [8.43, 3.2, 42.42], [0.66, 3.19, 42.42], [2.01, 1.06, 42.05], [9.62, 2.65, 41.99], [3.19, 8.87, 41.58], [0.83, 8.88, 41.58], [2.01, 4.95, 41.27], [9.62, 1.5, 41.25], [2.01, 8.29, 41.19], [9.62, 5.54, 40.58], [2.0, 7.24, 40.32], [9.62, 4.48, 39.71], [2.01, 1.12, 39.65], [9.62, 7.82, 39.63], [8.44, 3.9, 39.32], [0.65, 3.89, 39.33], [2.01, 10.12, 38.91], [9.62, 1.6, 38.83], [3.18, 9.57, 38.48], [0.83, 9.57, 38.48], [8.44, 6.57, 37.67], [0.65, 6.57, 37.67], [2.01, 4.39, 37.32], [9.62, 6.02, 37.23], [3.19, 2.09, 36.82], [0.83, 2.1, 36.82], [2.01, 8.32, 36.51], [9.62, 4.87, 36.5], [2.01, 1.51, 36.44], [9.62, 8.91, 35.83], [2.0, 0.46, 35.56], [9.62, 7.85, 34.96], [2.01, 4.49, 34.89], [9.62, 1.04, 34.88], [8.44, 7.27, 34.57], [0.65, 7.26, 34.57], [2.0, 3.31, 34.17], [9.61, 4.98, 34.13], [3.19, 2.77, 33.75], [0.81, 2.76, 33.77], [8.45, 9.96, 32.86], [0.67, 9.99, 32.82], [2.01, 7.8, 32.55], [9.63, 9.43, 32.38], [3.18, 5.6, 32.13], [0.83, 5.37, 32.25], [2.09, 1.47, 31.62], [9.65, 8.3, 31.62], [2.03, 4.87, 31.85], [9.47, 2.07, 30.95], [2.16, 3.75, 31.1], [9.52, 1.06, 30.03], [2.18, 8.16, 30.03], [9.56, 4.53, 30.31], [8.37, 0.37, 29.7], [0.57, 0.68, 29.49], [2.03, 6.86, 29.66], [9.73, 8.2, 29.11], [3.1, 6.14, 29.17], [0.79, 6.33, 29.74], [3.32, 9.91, 47.06], [5.76, 9.91, 47.06], [7.08, 7.79, 46.59], [4.54, 9.41, 46.72], [8.26, 5.64, 46.23], [5.91, 5.64, 46.24], [7.08, 1.42, 45.94], [4.55, 8.22, 45.97], [7.08, 4.98, 46.01], [4.55, 2.13, 45.38], [7.08, 3.76, 45.36], [4.55, 1.1, 44.48], [7.08, 7.93, 44.3], [4.54, 4.48, 44.57], [3.37, 0.53, 44.08], [5.73, 0.52, 44.08], [7.08, 6.72, 43.63], [4.55, 8.35, 43.55], [8.27, 6.17, 43.23], [5.9, 6.17, 43.23], [3.36, 3.2, 42.42], [5.73, 3.19, 42.42], [7.08, 1.06, 42.05], [4.54, 2.65, 41.99], [8.26, 8.87, 41.58], [5.9, 8.88, 41.58], [7.08, 4.95, 41.27], [4.54, 1.5, 41.25], [7.08, 8.29, 41.19], [4.54, 5.54, 40.58], [7.08, 7.24, 40.32], [4.54, 4.48, 39.71], [7.08, 1.12, 39.65], [4.54, 7.82, 39.63], [3.37, 3.9, 39.32], [5.72, 3.89, 39.33], [7.08, 10.12, 38.91], [4.54, 1.6, 38.83], [8.26, 9.57, 38.48], [5.9, 9.57, 38.48], [3.36, 6.57, 37.67], [5.72, 6.57, 37.67], [7.08, 4.39, 37.32], [4.54, 6.02, 37.23], [8.26, 2.09, 36.82], [5.9, 2.1, 36.82], [7.08, 8.32, 36.51], [4.54, 4.87, 36.5], [7.08, 1.51, 36.44], [4.54, 8.91, 35.83], [7.08, 0.46, 35.56], [4.54, 7.85, 34.96], [7.08, 4.49, 34.89], [4.54, 1.04, 34.88], [3.37, 7.27, 34.57], [5.72, 7.26, 34.57], [7.07, 3.34, 34.15], [4.52, 4.99, 34.14], [8.25, 2.79, 33.69], [5.88, 2.8, 33.72], [3.38, 9.91, 32.89], [5.73, 10.02, 32.72], [7.07, 7.84, 32.46], [4.55, 9.39, 32.37], [8.22, 5.59, 32.15], [5.88, 5.5, 32.17], [7.11, 1.61, 31.74], [4.6, 8.2, 31.71], [7.07, 4.96, 31.77], [4.66, 2.24, 30.89], [7.08, 3.9, 30.9], [4.63, 1.2, 30.01], [7.17, 8.06, 29.9], [4.57, 4.62, 30.37], [3.64, 0.31, 29.98], [5.75, 1.09, 29.13], [7.11, 6.78, 29.34], [4.51, 8.32, 28.95], [8.31, 6.21, 28.98], [5.88, 6.2, 29.22]], "largest_force_eV_per_A": 0.04}, "notes_on_the_results": {"warnings": ["Alone, the slab of In₂O₃ has states deep in its gap, as a face that isn't fully reconstructed does. Its bare levels, the dipole and the work may therefore be far from a real surface's, and so may the line-up where the crystals hardly bond.", "Alone, the slab of In₂O₃ has rearranged, moving an atom of O by 2.9 Å. Its bare levels are that slab's, and the work is measured against it.", "The method joins the film to the table's slab again only where under 0.5 J/m² of work is left, so this joined cell is the search's own, and may not be the lowest. A lower one would have a higher work, and could have another line-up and dipole.", "The comparison with measurements had each search's own bare slabs and joined cell, so it doesn't test a work that is found this way."]}, "run_times": ["structure search with the learned potential PET-MAD and D3 (320 atoms): 1,778 s on 16 vCPUs (AMD EPYC).", "r²SCAN+rVV10 potentials and edges of a bulk crystal in our DFT code, 2 runs (20 to 40 atoms): 9 to 42 s each on 16 vCPUs (AMD EPYC, Intel Xeon).", "HSE06 band edges of a bulk crystal in our DFT code (40 atoms): 15 s on 60 vCPUs (AMD EPYC).", "HSE06 band edges of a bulk crystal in our DFT code (20 atoms): 14 s on 16 vCPUs (AMD EPYC).", "r²SCAN+rVV10 relaxation of a slab in our DFT code, 5 runs (160 to 320 atoms): 313 to 1,991 s each on 16 vCPUs (Intel Xeon).", "r²SCAN+rVV10 single point of a slab in our DFT code, 5 runs (160 to 320 atoms): 62 to 523 s each on 16 vCPUs (AMD EPYC, Intel Xeon).", "r²SCAN+rVV10 single point of the table's slab in our DFT code (160 atoms): 185 s on 16 vCPUs (Intel Xeon).", "HSE06 band edges of In₂O₃, at listed points and over the zone, in our DFT code (40 atoms): 23 s on 16 vCPUs (Intel Xeon).", "HSE06 band edges of LaBO₃, at listed points and over the zone, in our DFT code (20 atoms): 20 s on 16 vCPUs (AMD EPYC)."]}